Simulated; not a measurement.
{"series": "Sb clusters on α-cristobalite SiO₂(101) with 4.9 single silanols per nm²", "what_changes": "the number of atoms", "about": "These values are gathered from the members' own records, and the series may have further members that aren't given here. A pair of members is compared in the methods that have both. The methods disagree on it if two put it in opposite orders, each by more than any stated margin, and it's otherwise too close to tell if one is within that margin. Signs are counted likewise. A percentage is null where the mean size is within the margin. Agreement between methods doesn't show that they're right.", "quantities": [{"quantity": "heaped less flat, for the whole cluster (positive if flat is lower), in eV", "methods_and_checks": ["Slab DFT in our DFT code, on the lowest flat and heaped clusters that a search with learned potentials and DFT found. Each semilocal method relaxed those, and any hybrid's or VASP's values are single points. A positive binding is a gain. One that breaks or much stretches a bond of the slab counts as reacted, and is used only where no other was found, or where most clusters react. A cluster is heaped if an atom sits on top of others, or stands over 1.2 Å above one and clearly further from the slab, so an upright one counts. Any other is called flat, and can be tilted, puckered or even three-dimensional. Either may be a saddle. This method missed our own marks against measurements. In r²SCAN+rVV10, dimers' binding on metals had a median error of 47% (0.09 eV; always guessing the measured median gives 34%), too strong in 6 of 14, with the right sign in 10 of 11 changes over 0.1 eV. Lone atoms' binding, nearly all on metals, had a median error of 26% (0.53 eV; always guessing the measured median gives 15%), too strong in 21 of 26, with the right sign in 48 of 62 changes over 0.1 eV. Whether the flat cluster of six is the lower gave the observed wetting in 50 of 59 pairs, and wrongly said 'wets' in 9 and 'does not wet' in 0, while guessing that metals alone are wetted gets 50. No nitride, silica or passivated face was among these. The search can miss a form's lowest cluster, and the slab, its mesh or a sheet's cell can be too small. A search of twice the effort from another seed, on 25 random pairs whose surface mostly stays intact, ended over 0.1 eV lower for 8 of 129 structures and as much higher for 1 (by at most 1.2 eV, or 11% of that one's binding against free atoms). It found 6 forms that the first hadn't, and missed 3. With a denser mesh (and a metal one layer thicker) or a wider sheet, the binding per atom of 12 clusters of four against free atoms moved by at most 0.09 eV (2%). Heaped less flat moved by at most 0.11 eV (10% of its mean size), but for one case whose new search missed the lowest heap, by 2.0 eV."], "members": [{"member": "2 atoms", "r²SCAN+rVV10": 0.08, "PBEsol": 0.03, "rev-vdW-DF2": 0.07, "HSE06+D3(BJ)": 0.11}, {"member": "3 atoms", "note": "Its flat form's atoms differ in height by 1.0 Å, so that form isn't a level layer.", "r²SCAN+rVV10": 0.1, "PBEsol": 0.06, "rev-vdW-DF2": 0.08}, {"member": "5 atoms", "note": "Its flat form's atoms differ in height by 2.0 Å, so that form isn't a level layer.", "r²SCAN+rVV10": -0.99, "PBEsol": -1.03, "rev-vdW-DF2": -0.89}, {"member": "6 atoms", "note": "Its flat form's atoms differ in height by 1.8 Å, so that form isn't a level layer.", "r²SCAN+rVV10": -1.96, "PBEsol": -2.0, "rev-vdW-DF2": -1.73, "HSE06+D3(BJ)": -2.06}], "agreement": {"margin": 0.05, "all methods": {"on_each_member's_sign": {"agree": 3, "disagree": 0, "too_close_to_tell": 1}, "on_each_pair's_order": {"agree": 5, "disagree": 0, "too_close_to_tell": 1}}, "PBEsol against r²SCAN+rVV10": {"on_each_member's_sign": {"agree": 3, "disagree": 0, "too_close_to_tell": 1}, "on_each_pair's_order": {"agree": 5, "disagree": 0, "too_close_to_tell": 1}, "mean_difference": -0.0425, "mean_absolute_difference_as_percent_of_the_mean_size": 5.4, "mean_absolute_difference_in_changes_between_members_as_percent_of_their_mean_size": 0.4}, "rev-vdW-DF2 against r²SCAN+rVV10": {"on_each_member's_sign": {"agree": 4, "disagree": 0}, "on_each_pair's_order": {"agree": 5, "disagree": 0, "too_close_to_tell": 1}, "mean_difference": 0.075, "mean_absolute_difference_as_percent_of_the_mean_size": 11.5, "mean_absolute_difference_in_changes_between_members_as_percent_of_their_mean_size": 11.9}, "HSE06+D3(BJ) against r²SCAN+rVV10": {"on_each_member's_sign": {"agree": 2, "disagree": 0}, "on_each_pair's_order": {"agree": 1, "disagree": 0}, "mean_difference": -0.035, "mean_absolute_difference_as_percent_of_the_mean_size": 6.4, "mean_absolute_difference_in_changes_between_members_as_percent_of_their_mean_size": 6.4}}}, {"quantity": "binding of the last atom, against a lone adatom, in eV", "methods_and_checks": ["Slab DFT in our DFT code, on the lowest flat and heaped clusters that a search with learned potentials and DFT found. Each semilocal method relaxed those, and any hybrid's or VASP's values are single points. A positive binding is a gain. One that breaks or much stretches a bond of the slab counts as reacted, and is used only where no other was found, or where most clusters react. A cluster is heaped if an atom sits on top of others, or stands over 1.2 Å above one and clearly further from the slab, so an upright one counts. Any other is called flat, and can be tilted, puckered or even three-dimensional. Either may be a saddle. This method missed our own marks against measurements. In r²SCAN+rVV10, dimers' binding on metals had a median error of 47% (0.09 eV; always guessing the measured median gives 34%), too strong in 6 of 14, with the right sign in 10 of 11 changes over 0.1 eV. Lone atoms' binding, nearly all on metals, had a median error of 26% (0.53 eV; always guessing the measured median gives 15%), too strong in 21 of 26, with the right sign in 48 of 62 changes over 0.1 eV. Whether the flat cluster of six is the lower gave the observed wetting in 50 of 59 pairs, and wrongly said 'wets' in 9 and 'does not wet' in 0, while guessing that metals alone are wetted gets 50. No nitride, silica or passivated face was among these. The search can miss a form's lowest cluster, and the slab, its mesh or a sheet's cell can be too small. A search of twice the effort from another seed, on 25 random pairs whose surface mostly stays intact, ended over 0.1 eV lower for 8 of 129 structures and as much higher for 1 (by at most 1.2 eV, or 11% of that one's binding against free atoms). It found 6 forms that the first hadn't, and missed 3. With a denser mesh (and a metal one layer thicker) or a wider sheet, the binding per atom of 12 clusters of four against free atoms moved by at most 0.09 eV (2%). Heaped less flat moved by at most 0.11 eV (10% of its mean size), but for one case whose new search missed the lowest heap, by 2.0 eV."], "members": [{"member": "2 atoms", "r²SCAN+rVV10": 2.83, "PBEsol": 3.58, "rev-vdW-DF2": 3.3, "HSE06+D3(BJ)": 2.77}, {"member": "3 atoms", "note": "Its flat form's atoms differ in height by 1.0 Å, so that form isn't a level layer.", "r²SCAN+rVV10": 2.3, "PBEsol": 2.63, "rev-vdW-DF2": 2.27}, {"member": "4 atoms", "r²SCAN+rVV10": 3.66, "PBEsol": 4.32, "rev-vdW-DF2": 3.81}, {"member": "5 atoms", "note": "Its flat form's atoms differ in height by 2.0 Å, so that form isn't a level layer.", "r²SCAN+rVV10": 1.5, "PBEsol": 1.78, "rev-vdW-DF2": 1.61}, {"member": "6 atoms", "note": "Its flat form's atoms differ in height by 1.8 Å, so that form isn't a level layer.", "r²SCAN+rVV10": 2.53, "PBEsol": 3.13, "rev-vdW-DF2": 2.72}], "agreement": {"margin": 0.05, "all methods": {"on_each_member's_sign": {"agree": 5, "disagree": 0}, "on_each_pair's_order": {"agree": 10, "disagree": 0}}, "PBEsol against r²SCAN+rVV10": {"on_each_member's_sign": {"agree": 5, "disagree": 0}, "on_each_pair's_order": {"agree": 10, "disagree": 0}, "mean_difference": 0.524, "mean_absolute_difference_as_percent_of_the_mean_size": 20.4, "mean_absolute_difference_in_changes_between_members_as_percent_of_their_mean_size": 26.2}, "rev-vdW-DF2 against r²SCAN+rVV10": {"on_each_member's_sign": {"agree": 5, "disagree": 0}, "on_each_pair's_order": {"agree": 10, "disagree": 0}, "mean_difference": 0.178, "mean_absolute_difference_as_percent_of_the_mean_size": 7.4, "mean_absolute_difference_in_changes_between_members_as_percent_of_their_mean_size": 22.3}}}]}